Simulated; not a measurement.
{"series": "Adsorption of compounds of Ta on a free monolayer of WS₂", "what_changes": "the ligands", "about": "These values are gathered from the members' own records, and the series may have further members that aren't given here. A pair of members is compared in the methods that have both. The methods disagree on it if two put it in opposite orders, each by more than any stated margin, and it's otherwise too close to tell if one is within that margin. Signs are counted likewise. A percentage is null where the mean size is within the margin. Agreement between methods doesn't show that they're right.", "quantities": [{"quantity": "adsorption energy, in eV", "methods_and_checks": ["Plane-wave PAW DFT, with one adsorbate in a periodic slab's cell. A learned potential proposed the poses, r²SCAN+rVV10 relaxed the best, and the other functionals took its lowest structure, which they relaxed again on metals and left as it was elsewhere, so another form may be lower in them. Each value is for the lowest structure found in which the adsorbate stays whole, counted from the clean slab and the free adsorbate, and is negative for binding. A member that reacted in every start, or in effect in its lowest structure, is missing. Reactions weren't searched for and no barrier was calculated, so a member with no remark on a lower product may be only metastable too. Members can also differ in their cell, as each one's coverage shows, and unlike surfaces in their slab's thickness and in how fully they're ended."], "members": [{"member": "TaCl5", "note": "0.7 per nm²; no bond to the surface; its class is unchecked against measurements", "r²SCAN+rVV10": -0.45, "rev-vdW-DF2": -0.42, "RPBE-D3": -0.54, "HSE06-D3": -0.81, "ωB97M-V": -0.55}, {"member": "Ta(NMe2)5", "note": "0.7 per nm²; no bond to the surface; its class is unchecked against measurements", "r²SCAN+rVV10": -0.8, "rev-vdW-DF2": -0.75, "RPBE-D3": -0.92, "HSE06-D3": -1.18, "ωB97M-V": -0.96}, {"member": "Ta(NtBu)(NEt2)3", "note": "0.7 per nm²; no bond to the surface; its class is unchecked against measurements", "r²SCAN+rVV10": -1.03, "rev-vdW-DF2": -0.98, "RPBE-D3": -1.18, "HSE06-D3": -1.52, "ωB97M-V": -1.26}], "agreement": {"margin": 0.05, "all methods": {"on_each_member's_sign": {"agree": 3, "disagree": 0}, "on_each_pair's_order": {"agree": 3, "disagree": 0}}, "rev-vdW-DF2 against r²SCAN+rVV10": {"on_each_member's_sign": {"agree": 3, "disagree": 0}, "on_each_pair's_order": {"agree": 3, "disagree": 0}, "mean_difference": 0.0433, "mean_absolute_difference_as_percent_of_the_mean_size": 5.7, "mean_absolute_difference_in_changes_between_members_as_percent_of_their_mean_size": 3.4}, "RPBE-D3 against r²SCAN+rVV10": {"on_each_member's_sign": {"agree": 3, "disagree": 0}, "on_each_pair's_order": {"agree": 3, "disagree": 0}, "mean_difference": -0.12, "mean_absolute_difference_as_percent_of_the_mean_size": 15.8, "mean_absolute_difference_in_changes_between_members_as_percent_of_their_mean_size": 10.3}, "HSE06-D3 against r²SCAN+rVV10": {"on_each_member's_sign": {"agree": 3, "disagree": 0}, "on_each_pair's_order": {"agree": 3, "disagree": 0}, "mean_difference": -0.41, "mean_absolute_difference_as_percent_of_the_mean_size": 53.9, "mean_absolute_difference_in_changes_between_members_as_percent_of_their_mean_size": 22.4}, "ωB97M-V against r²SCAN+rVV10": {"on_each_member's_sign": {"agree": 3, "disagree": 0}, "on_each_pair's_order": {"agree": 3, "disagree": 0}, "mean_difference": -0.163, "mean_absolute_difference_as_percent_of_the_mean_size": 21.5, "mean_absolute_difference_in_changes_between_members_as_percent_of_their_mean_size": 22.4}}}]}